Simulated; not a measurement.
{"property": "local vibrational modes of a defect", "host": "monoclinic ZrO₂", "formula": "ZrO2", "defect": "Hf on a site of Zr paired with an interstitial O", "symbol": "Hf_Zr–O_i", "charge": "+2", "space_group_of_the_host": "P2_1/c", "series": ["Local modes of an interstitial O paired with another defect, in monoclinic ZrO₂", "Local modes of Hf_Zr–O_i in monoclinic ZrO₂, by charge", "Local modes of Hf_Zr–O_i(+2) across hosts"], "method": "Every value is calculated by DFT, and not measured, in the plane-wave PAW program VASP 6.6.1, and is in the meta-GGA r²SCAN unless it's under another method's name. The cell has 72 sites, on the lattice of r²SCAN in our DFT code, with one mean-value k-point, a cutoff of 500 eV and the PAW files Hf_sv_GW, O_GW_new and Zr_sv_GW. Its charge has a uniform background, and its forces no correction for that. Each run began with a rough one in PBEsol, from neutral atoms, whose mismatch in charge can set off a BRMIX warning there. The form and spin that it starts from were the lowest at this charge in HSE06, in a search of many sites, shapes and spins in our DFT code, on an earlier build, in which this charge is stable for some Fermi levels. That leaves out states whose carrier spreads into the host's bands. Such a search misses a lower form in about 4% of cases. r²SCAN relaxed that start, and moved the light atom (O#1) by ±0.02 Å along three axes. The other force constants began as the perfect supercell's in r²SCAN, with guessed springs for new bonds. Those that a local mode needs were then calculated, by further moves along it, until at least 95% of it lay along calculated moves. That analysis is by our own code. To compare methods, the screened hybrid HSE06 and the GGAs PBEsol and RPBE were each set to relax the defect in that cell, and to move it there along the highest of those modes, up to three (only the highest of a degenerate set), allowing for a small change in their shape. As a check, r²SCAN did the same in a larger cell, of 144 sites. All keep that one lattice. Each method's own would change its values. There is no dispersion term, spin–orbit coupling, temperature or zero-point expansion of the lattice.", "lab_check": "For modes of heavier atoms, r²SCAN passed a check against 45 measured lines in semiconductors, with none in an oxide. It found no mode for one. Its harmonic values of the rest were 2.0% off on average and 9% at worst, and its changes between defects in one host were 8% off, with the right sign in 269 of the 270 that were over 3%. HSE06 was about 2% off, and PBEsol and RPBE 3 to 4% too low. Over both H and heavier atoms, 45 isotope shifts were 4.6% off. Most of the measured lines were read in abstracts, reviews and tables, and no mode in a gap of the host's bands was among them.", "known_error": "In 95 defects in oxides, nitrides and other crystals with wide gaps, a cell of about twice this size changed local modes by 0.5% on average and 2.6% at most, but for one that relaxed otherwise. A 2×2×2 k-mesh changed those of about 120 defects by 0.2% on average and 3% at most. Harder PAW files at 950 eV changed 115 defects' modes by 0.5% on average and 7% at most. Moving every atom changed three defects' by at most 0.2%. A mode near a band's edge can count as local in one cell and not in another, and one can be missed if it's weakly localised, above all in a gap, or if it lies mostly on a displaced neighbour. Under 1,000 cm⁻¹ HSE06's values, which come from its forces, are now and then rough. ", "definitions": "A local mode here lies outside the perfect crystal's phonon bands (over 1% above their top, or in a gap and 2.5% clear of them), and has at least 30% of its kinetic energy on the light atoms and their neighbours. The defect's other atoms may have modes of their own, which are given apart, and only where they were calculated and lie over 2% above the bands. The point group is that of the atoms within about 3 Å of the defect, to 0.05 Å. Modes that it makes degenerate are given as one, at their mean, since the cell's shape and its k-points can split them, and can lower the point group too. Wavenumbers are harmonic unless they're called anharmonic, and are for each element's commonest isotope. Whether a mode shows in infrared absorption or Raman scattering isn't calculated. A light atom's force constants and own wavenumbers are with every other atom held, along its three principal axes, and aren't lines of a spectrum. Its quartiles are those of the wavenumbers among which its kinetic energy along that axis is shared once all atoms move. Inside the host's bands these are rough, since they rest mostly on the perfect crystal's force constants, and are no sharp lines. A small v is a vacancy.", "structure_in_r²SCAN": {"shape": "One Hf lies on a 7-fold site of Zr, with 7 O at 2.04 to 2.27 Å. One O lies between the sites, with 2 O at 1.46 to 1.50 Å and 2 Zr at 2.28 to 2.61 Å. Those two atoms are 3.06 Å apart.", "point_group": "C1", "atoms_Å": {"O#1": "0.000 0.000 0.000", "O#2": "-0.325 1.350 0.438", "O#3": "0.070 -0.903 1.190", "Zr#4": "-1.962 -0.030 1.164", "Zr#5": "1.669 -0.396 -1.961", "Hf#6": "1.325 -2.699 0.595"}, "largest_force_left_eV/Å": 0.008}, "electrons_in_r²SCAN": {"net_spin_μB": 0, "least_gap_within_one_spin_at_the_k_point_eV": 3.03, "energies_of_other_net_spins_above_it_unrelaxed_eV": {"2 μB": 2.99}}, "top_of_the_host's_phonon_bands_in_r²SCAN": "806 cm⁻¹, from the force constants of a perfect cell of 144 sites. Those lack the long-range field of the longest longitudinal optical waves, which may lie higher, or in a gap. Without that field a gap among the optical bands can also close, and a mode in it then isn't listed.", "local_modes": [{"r²SCAN_wavenumber_cm⁻¹": 839, "degeneracy": 1, "lies": "4% above the host's phonon bands, but so near them that the longest longitudinal optical waves, which the cell lacks, may reach it", "shares_of_its_kinetic_energy": {"O#1": 0.5, "O#2": 0.3, "O#3": 0.16}, "moves_for_a_longest_of_1": {"O#1": "0.20 -0.45 -0.87", "O#2": "0.03 0.66 0.42", "O#3": "0.04 -0.08 0.57"}, "changes_of_bonds_with_those_moves": {"O#1–O#2": 1.46, "O#1–O#3": 0.91, "O#1–Zr#4": 0.64, "O#1–Zr#5": -0.85}, "isotopes_in_r²SCAN": [{"change": "¹⁸O in place of ¹⁶O at O#1", "wavenumber_cm⁻¹": 816, "shift_cm⁻¹": -22.9}], "by_method_cm⁻¹": {"r²SCAN": 839, "HSE06": 954, "PBEsol": 821, "RPBE": 790, "r²SCAN in the larger cell": 835}, "methods'_range_as_%_of_their_mean": 19.2}], "light_atoms_in_r²SCAN": [{"atom": "O#1", "neighbours_Å": {"O#2": 1.456, "O#3": 1.495, "Zr#4": 2.282, "Zr#5": 2.605}, "principal_axes": [{"axis": "0.24 -0.36 -0.90", "force_constant_eV/Å²": 24.1, "own_wavenumber_cm⁻¹": 641, "quartiles_cm⁻¹": [280, 760, 840]}, {"axis": "-0.05 -0.93 0.36", "force_constant_eV/Å²": 14.6, "own_wavenumber_cm⁻¹": 498, "quartiles_cm⁻¹": [360, 480, 590]}, {"axis": "0.97 0.04 0.24", "force_constant_eV/Å²": 6.94, "own_wavenumber_cm⁻¹": 344, "quartiles_cm⁻¹": [270, 330, 410]}]}], "bonds_by_method_Å": {"mean from O#1 to O#2 and O#3": {"r²SCAN": 1.476, "HSE06": 1.432, "PBEsol": 1.483, "RPBE": 1.5, "r²SCAN in the larger cell": 1.475}}, "host_crystal": {"primitive_cell_Å": ["5.1534 0.0000 -0.0098", "0.0000 5.2249 0.0000", "-0.8617 0.0000 5.2606"], "supercell_matrices": {"72 sites": [[-1, 1, 1], [-1, -1, 1], [1, 0, 2]]}}, "run_times": ["r²SCAN relaxation, force constants and local modes, in VASP, in the small cell (73 atoms): 1,386 s on 16 vCPUs (Intel Xeon).", "HSE06 relaxation and displacements, in VASP, in the small cell (73 atoms): 1,547 s on 32 vCPUs (Intel Xeon).", "PBEsol relaxation and displacements, in VASP, in the small cell (73 atoms): 612 s on 16 vCPUs (Intel Xeon).", "RPBE relaxation and displacements, in VASP, in the small cell (73 atoms): 440 s on 16 vCPUs (Intel Xeon).", "r²SCAN relaxation and displacements, in VASP, in the main cell (145 atoms): 4,644 s on 16 vCPUs (Intel Xeon).", "r²SCAN single point at another spin, in VASP, in the small cell (73 atoms): 368 s on 16 vCPUs (AMD EPYC)."]}